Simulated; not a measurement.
{"title": "O dissolved in TiN, between its sites and at its vacancies", "series": ["Light impurities in TiN, at N vacancies", "Light impurities in TiN, at Ti vacancies", "Light impurities in TiN, between the sites", "O in conducting nitrides, at vacancies", "O in conducting nitrides, between the sites"], "method": "Plane-wave PAW DFT in VASP 6.6.1, in a neutral periodic cell of the ideal crystal, of fixed size, with no spin–orbit coupling. The supercells have no spin, though PBEsol tested the guest's main structures for a moment. The learned potentials PET-OMat-S 1.0 and PET-MAD-S 1.6 proposed structures and shaped the optimiser's steps, and give none of the values. r²SCAN relaxed them with quicker settings: a coarse 2×2×2 k-mesh, a smearing of 0.2 eV, a cutoff of 400 eV, and softer PAW datasets, some with fewer semicore shells. Those also gave the guest's force constants, by central differences with the host held still. Its final energies are single points at 500 eV, with the recommended or harder datasets, on a 5×5×5 mesh in the coarse mesh's density (Harris's energy), extrapolated from a smearing of 0.1 eV to none. For those each structure was given any symmetry that it had within 0.1 Å, and stretched to those datasets' lattice, which was relaxed at 800 eV. r²SCAN+rVV10, PBEsol and RPBE gave single points at those structures on the coarse mesh, stretched to each one's own lattice (for r²SCAN+rVV10 only to first order, by the pressure), and take r²SCAN's correction for the mesh and its force constants. Each relaxed its own gases and elements.", "search": "Each potential relaxed the guest from starts all over the crystal and within 2.8 Å of each vacancy, and shook the lowest forms. Forms with a neighbour of another element in the vacancy, and the guest at that neighbour's site, were also sought. r²SCAN screened the unlike low ones by single points, and relaxed the likeliest. A lower form can be missed, and the guest meets no other defect or guest. Twenty random cases were searched again, harder and from another seed but with the same potentials. They gave no lower interstitial, and one trap that was 0.04 eV lower. ", "definitions": "A solution energy is that of putting one guest atom in the crystal, in the lowest form found, and is positive where that costs energy. It's static unless it has the zero-point energies, of the guest and the gas alone. At a vacancy the guest may take the empty site or lie beside it, and the removed atom joins its own pure element (N₂ gas; hexagonal close-packed Ti), so those energies are lower in a crystal that is poor in that element, and the sites are not for one equilibrium. A binding energy is that gained when an interstitial guest meets a vacancy that is already there. A solubility is the guests per host atom in equilibrium with 1 bar of each named gas, for an ideal gas and guests that don't meet. Above about −2 it only says how far the guest's activity must fall for the solution to be dilute, and any compound that the guest forms with the host would cap it. Values at a temperature count the guest's own harmonic vibrations and its equivalent places, but not the host's vibrations, expansion, melting or changes of phase, which can be worth a decade or two. A relaxation volume is the defect's swelling of the crystal at a fixed shape: the rise in the cell's pressure times its volume, over the bulk modulus for an even scaling of the perfect crystal. A free crystal's can differ much where the crystal is anisotropic or its atoms shift under pressure, and a small one even in sign. The strain energy is roughly what the even swelling would release, and hasn't been taken off.", "known_errors": "We found no sound measurement for this sort of guest and host, so these values are unchecked. In tests, a still finer mesh moved solution and binding energies by up to 0.07 eV (6%) in eight cases, harder datasets at 600 eV by up to 0.04 eV (1%) in six, and a self-consistent density moved five solution energies by up to 0.03 eV (1%). Seventeen metals' vacancies were within 3% of a second program's. The fine mesh's own correction can be 0.6 eV (20 to 60%), so the other methods, which borrow it, aren't wholly independent. The cell's size wasn't tested. Relaxation volumes come from the coarse mesh, and were up to 12% off for five interstitials, and probably about 20% for copper's vacancy, though one doubtful test gave 50%.", "host": {"name": "TiN", "structure": "rock salt", "space_group": "Fm-3m (225)", "r²SCAN lattice constants, Å": [4.239, 4.239, 4.239], "r²SCAN bulk modulus, under a uniform stretch with no relaxation, GPa": 293, "supercell": "128 sites, about 12 Å or more from their images", "formation energy, eV per atom": {"r²SCAN": -1.93, "r²SCAN+rVV10": -2.02, "PBEsol": -1.93, "RPBE": -1.51}, "r²SCAN mean Bader charges, e": {"Ti": 1.81, "N": -1.81}}, "forms": {"as an interstitial": {"solution energy, eV": {"from O₂ gas": {"static": {"r²SCAN": 1.98, "r²SCAN+rVV10": 1.93, "PBEsol": 2.22, "RPBE": 2.35}, "with zero-point energies": {"r²SCAN": 2.06, "r²SCAN+rVV10": 2.01, "PBEsol": 2.3, "RPBE": 2.43}}, "from H₂O, leaving H₂": {"static": {"r²SCAN": 4.47, "r²SCAN+rVV10": 4.42, "PBEsol": 4.86, "RPBE": 4.71}, "with zero-point energies": {"r²SCAN": 4.29, "r²SCAN+rVV10": 4.24, "PBEsol": 4.69, "RPBE": 4.55}}}, "agreement": "r²SCAN, r²SCAN+rVV10, PBEsol and RPBE put the static solution energy from O₂ gas from 1.93 to 2.35 eV, a spread of 21% of r²SCAN's value.", "log₁₀ of the solubility in this form": {"under O₂": {"100 °C": {"r²SCAN": -32.4, "r²SCAN+rVV10": -31.8, "PBEsol": -35.7, "RPBE": -37.5}, "400 °C": {"r²SCAN": -20.3, "r²SCAN+rVV10": -19.9, "PBEsol": -22.1, "RPBE": -23.1}, "800 °C": {"r²SCAN": -14.6, "r²SCAN+rVV10": -14.4, "PBEsol": -15.7, "RPBE": -16.3}}, "under H₂O and H₂": {"100 °C": {"r²SCAN": -60.7, "r²SCAN+rVV10": -60.1, "PBEsol": -66.1, "RPBE": -64.2}, "400 °C": {"r²SCAN": -34.8, "r²SCAN+rVV10": -34.5, "PBEsol": -37.8, "RPBE": -36.7}, "800 °C": {"r²SCAN": -22.6, "r²SCAN+rVV10": -22.4, "PBEsol": -24.5, "RPBE": -23.9}}}, "r²SCAN's lowest form": {"form": "The guest lies 1.83 Å from the nearest site, which is one of N.", "guest's nearest atoms' distances, Å": {"Ti": [1.9, 1.9, 1.9, 1.9], "N": [2.15, 2.15, 2.15, 2.15]}, "guest's Bader charge, e": -1.12, "guest's Bader volume, Å³": 7.1, "quanta of the guest's vibrations, meV": [86, 86, 86], "relaxation volume, Å³": 12.2, "strain energy of the fixed cell, eV": 0.11, "atoms around the guest (x y z from it, Å)": "Ti -1.09 -1.09 1.09; Ti -1.09 1.09 -1.09; Ti 1.09 -1.09 -1.09; Ti 1.09 1.09 1.09; N -1.24 -1.24 -1.24; N -1.24 1.24 1.24; N 1.24 -1.24 1.24; N 1.24 1.24 -1.24"}}, "at the N vacancy": {"lone vacancy's formation energy, eV": {"r²SCAN": 3.05, "r²SCAN+rVV10": 3.25, "PBEsol": 2.83, "RPBE": 2.11}, "solution energy, with the making of the vacancy, eV": {"from O₂ gas": {"static": {"r²SCAN": -1.62, "r²SCAN+rVV10": -1.57, "PBEsol": -1.52, "RPBE": -1.63}, "with zero-point energies": {"r²SCAN": -1.6, "r²SCAN+rVV10": -1.55, "PBEsol": -1.5, "RPBE": -1.61}}, "from H₂O, leaving H₂": {"static": {"r²SCAN": 0.87, "r²SCAN+rVV10": 0.91, "PBEsol": 1.11, "RPBE": 0.73}, "with zero-point energies": {"r²SCAN": 0.64, "r²SCAN+rVV10": 0.68, "PBEsol": 0.88, "RPBE": 0.51}}}, "binding energy, eV": {"static": {"r²SCAN": 6.65, "r²SCAN+rVV10": 6.76, "PBEsol": 6.57, "RPBE": 6.09}, "with zero-point energies": {"r²SCAN": 6.71, "r²SCAN+rVV10": 6.82, "PBEsol": 6.63, "RPBE": 6.15}}, "agreement": "r²SCAN, r²SCAN+rVV10, PBEsol and RPBE put the static binding energy from 6.09 to 6.76 eV, a spread of 10% of r²SCAN's value.", "log₁₀ of the vacancies per host atom that would trap half of the guests": {"100 °C": {"r²SCAN": -90.8, "r²SCAN+rVV10": -92.3, "PBEsol": -89.8, "RPBE": -83.3}, "400 °C": {"r²SCAN": -50.6, "r²SCAN+rVV10": -51.5, "PBEsol": -50.1, "RPBE": -46.5}, "800 °C": {"r²SCAN": -32.0, "r²SCAN+rVV10": -32.6, "PBEsol": -31.7, "RPBE": -29.4}}, "in r²SCAN": {"form": "The guest is on a site of N, 0.0 Å from its centre.", "guest's nearest atoms' distances, Å": {"Ti": [2.21, 2.21, 2.21, 2.21, 2.21, 2.21]}, "guest's Bader charge, e": -1.45, "guest's Bader volume, Å³": 10.9, "quanta of the guest's vibrations, meV": [47, 47, 47], "relaxation volume, Å³": 1.3, "strain energy of the fixed cell, eV": 0.0, "atoms around the guest (x y z from it, Å)": "Ti -2.21 0.00 0.00; Ti 0.00 -2.21 0.00; Ti 0.00 0.00 2.21; Ti 0.00 0.00 -2.21; Ti 0.00 2.21 0.00; Ti 2.21 0.00 0.00; N 0.00 2.11 2.11; N 0.00 -2.11 -2.11; N 2.11 0.00 2.11; N 2.11 -2.11 0.00; N -2.11 0.00 -2.11; N -2.11 2.11 0.00; N 2.11 2.11 0.00; N 2.11 0.00 -2.11; N 0.00 2.11 -2.11; N -2.11 -2.11 0.00; N -2.11 0.00 2.11; N 0.00 -2.11 2.11"}}, "at the Ti vacancy": {"lone vacancy's formation energy, eV": {"r²SCAN": 3.05, "r²SCAN+rVV10": 3.24, "PBEsol": 3.66, "RPBE": 2.8}, "solution energy, with the making of the vacancy, eV": {"from O₂ gas": {"static": {"r²SCAN": 4.24, "r²SCAN+rVV10": 4.33, "PBEsol": 5.0, "RPBE": 4.39}, "with zero-point energies": {"r²SCAN": 4.3, "r²SCAN+rVV10": 4.39, "PBEsol": 5.06, "RPBE": 4.45}}, "from H₂O, leaving H₂": {"static": {"r²SCAN": 6.73, "r²SCAN+rVV10": 6.82, "PBEsol": 7.64, "RPBE": 6.76}, "with zero-point energies": {"r²SCAN": 6.53, "r²SCAN+rVV10": 6.63, "PBEsol": 7.45, "RPBE": 6.57}}}, "binding energy, eV": {"static": {"r²SCAN": 0.79, "r²SCAN+rVV10": 0.84, "PBEsol": 0.88, "RPBE": 0.75}, "with zero-point energies": {"r²SCAN": 0.81, "r²SCAN+rVV10": 0.86, "PBEsol": 0.9, "RPBE": 0.77}}, "agreement": "r²SCAN, r²SCAN+rVV10, PBEsol and RPBE put the static binding energy from 0.75 to 0.88 eV, a spread of 16% of r²SCAN's value.", "log₁₀ of the vacancies per host atom that would trap half of the guests": {"100 °C": {"r²SCAN": -11.9, "r²SCAN+rVV10": -12.5, "PBEsol": -13.2, "RPBE": -11.4}, "400 °C": {"r²SCAN": -7.1, "r²SCAN+rVV10": -7.4, "PBEsol": -7.8, "RPBE": -6.8}, "800 °C": {"r²SCAN": -4.9, "r²SCAN+rVV10": -5.1, "PBEsol": -5.3, "RPBE": -4.7}}, "in r²SCAN": {"form": "The guest lies 1.3 Å from the nearest site, which is one of Ti. Site with no atom of its own within 0.7 Å: Ti (1.3 Å from the guest).", "guest's nearest atoms' distances, Å": {"Ti": [1.92, 1.92, 1.92], "N": [2.11, 2.11, 2.11, 2.45]}, "guest's Bader charge, e": -0.97, "guest's Bader volume, Å³": 9.0, "quanta of the guest's vibrations, meV": [61, 77, 77], "relaxation volume, Å³": 5.5, "strain energy of the fixed cell, eV": 0.02, "atoms around the guest (x y z from it, Å)": "Ti 1.25 0.75 1.25; Ti 1.25 -1.25 -0.75; Ti -0.75 -1.25 1.25; N 1.69 0.89 -0.89; N -0.89 0.89 1.69; N -0.89 -1.69 -0.89; N 1.41 -1.41 1.41; N -0.74 2.93 -0.74; N -0.74 0.74 -2.93; N -2.93 0.74 -0.74; Ti -0.77 2.86 1.33; Ti -0.77 -1.33 -2.86; Ti 1.33 2.86 -0.77; Ti 1.33 0.77 -2.86; Ti -2.86 -1.33 -0.77; Ti -2.86 0.77 1.33; N 1.36 2.85 1.36; N 1.36 -1.36 -2.85; N -2.85 -1.36 1.36"}}}, "run_times": ["a perfect crystal, relaxed in r²SCAN in VASP, 3 runs (2 atoms): 111 to 251 s each on 32 vCPUs (AMD EPYC).", "a perfect crystal, relaxed in PBEsol in VASP, 2 runs (2 atoms): 52 to 151 s each on 32 vCPUs (AMD EPYC).", "a perfect crystal, relaxed in RPBE in VASP, 2 runs (2 atoms): 71 to 138 s each on 32 vCPUs (AMD EPYC).", "a perfect crystal, relaxed in r²SCAN+rVV10 in VASP, 2 runs (2 atoms): 106 to 262 s each on 32 vCPUs (AMD EPYC).", "a reference gas, relaxed in r²SCAN in VASP, with its vibrations, 4 runs (2 to 3 atoms): 197 to 478 s each on 16 vCPUs (AMD EPYC).", "a reference gas, relaxed in PBEsol in VASP, with its vibrations, 4 runs (2 to 3 atoms): 131 to 297 s each on 16 vCPUs (AMD EPYC, Intel Xeon).", "a reference gas, relaxed in RPBE in VASP, with its vibrations, 4 runs (2 to 3 atoms): 90 to 297 s each on 16 vCPUs (AMD EPYC, Intel Xeon).", "a reference gas, relaxed in r²SCAN+rVV10 in VASP, with its vibrations, 4 runs (2 to 3 atoms): 550 to 1,448 s each on 16 vCPUs (AMD EPYC).", "single points in r²SCAN and r²SCAN+rVV10 in VASP, with Bader charges by critic2, and r²SCAN's levels on the fine mesh, 9 runs (127 to 129 atoms): 2,379 to 6,432 s each on 32 vCPUs (AMD EPYC, Intel Xeon).", "a PBEsol single point in VASP, on the coarse mesh, 9 runs (127 to 129 atoms): 636 to 1,161 s each on 16 vCPUs (AMD EPYC, Intel Xeon).", "a RPBE single point in VASP, on the coarse mesh, 9 runs (127 to 129 atoms): 954 to 1,544 s each on 16 vCPUs (AMD EPYC, Intel Xeon).", "a search for forms and paths with the learned potential PET-OMat-S 1.0, which only proposes structures (129 atoms): 4,701 s on 8 vCPUs (AMD EPYC).", "a search for forms and paths with the learned potential PET-MAD-S 1.6, which only proposes structures (129 atoms): 7,893 s on 8 vCPUs (AMD EPYC).", "the choice of the next runs, with any further paths from the learned potential PET-OMat-S 1.0, 5 runs: 2 to 6 s each on 4 vCPUs (AMD EPYC, Intel Xeon).", "a r²SCAN single point in VASP, to screen a proposed structure, 21 runs (128 to 129 atoms): 721 to 1,794 s each on 16 vCPUs (AMD EPYC, Intel Xeon).", "a r²SCAN relaxation in VASP, with the guest's force constants, 4 runs (128 to 129 atoms): 2,083 to 3,470 s each on 32 vCPUs (AMD EPYC, Intel Xeon).", "a r²SCAN search for a saddle in VASP, with the guest's force constants and a descent to its ends, 4 runs (129 atoms): 4,381 to 8,650 s each on 32 vCPUs (AMD EPYC, Intel Xeon).", "PBEsol single points in VASP, with and without spin, 4 runs (128 to 129 atoms): 1,380 to 2,711 s each on 16 vCPUs (AMD EPYC, Intel Xeon).", "a search for single sites' forms with the learned potential PET-MAD-S 1.6, which only proposes structures, 2 runs (127 atoms): 473 to 630 s each on 4 vCPUs (AMD EPYC).", "a search for single sites' forms with the learned potential PET-OMat-S 1.0, which only proposes structures, 2 runs (127 atoms): 373 to 538 s each on 4 vCPUs (AMD EPYC).", "a r²SCAN relaxation in VASP, 2 runs (127 atoms): 1,274 to 1,331 s each on 32 vCPUs (AMD EPYC).", "a search for the guest's forms at a vacancy with the learned potential PET-OMat-S 1.0, which only proposes structures, 4 runs (128 atoms): 99 to 187 s each on 8 vCPUs (AMD EPYC, Intel Xeon).", "a search for the guest's forms at a vacancy with the learned potential PET-MAD-S 1.6, which only proposes structures, 2 runs (128 atoms): 194 to 236 s each on 8 vCPUs (AMD EPYC)."]}